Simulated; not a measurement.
{"material": "P-6m2 WC(10-10) on F-43m GaN(100)", "family": "metals on semiconductors and insulators", "design": {"substrate": "GaN F-43m", "film": "WC", "fit": 1}, "method": "One abrupt interface between two stoichiometric slabs in vacuum, at 0 K, with the film strained to the substrate. Each crystal was relaxed beforehand in r²SCAN+rVV10 in VASP. The learned potential PET-MAD ranked its faces and endings, and with D3 chose the arrangement, and but for a ferromagnet set the film's thinning and inner displacements and each slab's far face, which DFT holds as they are. r²SCAN+rVV10 in our DFT code (PAW, 480 eV, dipole correction) relaxed up to 6 Å on each side of the interface, and the same atoms of each slab alone, for up to three pairs of endings. The values are those of the pair with the highest work of separation less what its two cuts cost in the potential. Band edges are those of the unstrained bulk crystals in HSE06, plus any spin–orbit shift from r²SCAN in VASP, lined up by the atoms' potentials in each slab's middle, and followed to the interface along any field there.", "check_against_measurements": {"summary": "The barriers were compared with published measurements on 249 pairs, whatever face was measured and with a pair's two barriers related by its measured gap, and were 0.45 eV off for electrons and 0.53 for holes (root mean square), with the largest misses on wide gaps. Their differences between two substrates under one metal beat predicting none, though for electrons only narrowly without the gaps of over 5 eV, but those between two metals on one substrate didn't: they were 0.44 eV off against 0.38, though 70% of those measured at 0.2 eV or more had the right sign. The works were compared with those of 62 pairs, mostly from liquid drops on ceramics or glass and then raised by 28% (the median by which the solid metals' calculated surface energies exceed their liquids' measured surface tensions), and were 0.76 J/m² too high on average, most of all on nitrides, SiC and diamond, and their differences were worse than predicting none (1.04 against 0.54 J/m²). The dipole is unchecked. Where two metals' barriers were calculated to differ by 0.65 eV or more, the measured difference was typically a third of that, so a ranking of metals is the calculation's, and may not hold in real contacts. The 25 electron barriers that were calculated at 0.6 eV or less, with 1.5 eV or more for holes, were 0.5 eV too low on average. About a fifth of the library was added after this comparison: most of its magnets, ordered alloys and semimetals, every crystal of over 24 atoms, and those with Pr, Nd or a noble gas. Eleven electron barriers with those metals, seven of them Cr's, were then 0.77 eV off, or 0.43 without Cr on BN, which was 2.2 eV too low. Three more were stopped unfinished.", "properties": {"electron barrier": {"bar": "missed, with an error in a change of substrate of 0.63 eV, against a bar of 0.40 and 1.31 for predicting no change", "least_change_taken_as_resolved": "0.65 eV"}, "hole barrier": {"bar": "missed, with an error in a change of substrate of 0.80 eV, against a bar of 0.40 and 1.71 for predicting no change", "least_change_taken_as_resolved": "0.8 eV"}}, "failed": {"a barrier's change between two metals on one substrate": "an error of 0.44 eV, against a bar of 0.40 and 0.38 for predicting no change", "work of separation": "an error in a change of 1.04 J/m², against a bar of 0.45 and 0.54 for predicting no change"}}, "known_limit": "Against measurements of liquid metals on crystals with a gap, this method's works of separation did worse than predicting no change. They are those of ideal, clean faces, and can be many times the measured ones, above all on diamond, SiC and nitrides. Our DFT code often warns that a k-mesh, which is shifted off Γ, lacks the crystal's symmetry. For 107 bulk crystals with that warning, the HSE06 gaps were within 0.1 eV of VASP's. Its effect on the slabs is untested.", "warnings": ["Nothing tests whether the two crystals would react, or whether this interface could be grown. Other faces, endings or oxygen contents can give very different values."], "caution": "Some of these results are doubtful; see the notes after them.", "substrate": {"formula": "GaN", "space_group": "F-43m", "lattice_lengths_A": [4.497, 4.497, 4.497], "face": "(100)", "cells_in_the_ending": 2, "outer_planes_before_relaxing": "N, Ga₂ at 1.1 Å, N₂ at 2.2 Å", "hse06_gap_eV": 3.0, "spin_orbit_coupling_included": true, "bare_ionisation_energy_eV": 9.23, "bare_electron_affinity_eV": 6.23}, "film": {"formula": "WC", "space_group": "P-6m2", "lattice_lengths_A": [2.905, 2.905, 2.833], "face": "(10-10)", "cells_in_the_ending": 1, "outer_planes_before_relaxing": "C, W at 0.8 Å, C at 2.5 Å", "bare_work_function_eV": 5.5}, "fit": "5 cells of WC(10-10) on 4 of GaN(100), with [1-21-6] along [01-1], in 40.4 Å² and 122 atoms; the film is strained by +0.4% and −2.1% in the plane and +0.5% along its normal", "values": {"electron_barrier_eV": 0.82, "hole_barrier_eV": 2.19, "work_of_separation_J_per_m2": 4.11, "shortest_distance_across_A": 1.39, "interface_dipole_eV": -1.55}, "standard_errors": {}, "definitions": {"electron_barrier_eV": "The substrate's conduction edge less the Fermi level.", "hole_barrier_eV": "The Fermi level less the substrate's valence edge.", "work_of_separation_J_per_m2": "The energy to part the interface into two relaxed slabs, with the film still strained.", "shortest_distance_across_A": "The shortest distance between an atom of the substrate and one of the film.", "interface_dipole_eV": "How far joining raises the film's levels against the substrate's, from where a common vacuum level puts them."}, "search": ["the learned potential PET-MAD, with D3's dispersion, relaxed 32 placings of 2 pairs of endings, and has a work of separation of 3.88 J/m² for this one", "GaN(100) is made neutral by a partly filled outer plane, and ends, before relaxing and in 2 cells of its face, in N, Ga₂ at 1.1 Å, N₂ at 2.2 Å", "WC ends, before relaxing and in one cell of its face, in C, W at 0.8 Å, C at 2.5 Å"], "other_endings": [], "bonding": "shortest distance across 1.39 Å (C–N, the film's atom first); contacts within 1.17 times their covalent radii and 0.7 Å of both atoms' shortest: C–N 4.9 per nm² at 1.39 Å, C–Ga 4.9 per nm² at 2.05 Å, W–Ga 4.9 per nm² at 2.88 Å", "structure": {"cell_A": [[0.0, 6.359, 0.0], [-6.359, 0.0, 0.0], [0.0, 0.0, 46.08]], "symbols": "N Ga Ga N N Ga Ga N N Ga Ga N N Ga Ga N N Ga Ga N N Ga Ga N N Ga Ga N N Ga Ga N N Ga Ga N N Ga Ga N N Ga Ga N N Ga Ga N N Ga Ga N N Ga Ga N N Ga Ga N N Ga Ga N N Ga Ga N N Ga Ga N W C W C W C W C W C W C W C W C W C W C W C W C W C W C W C W C W C W C W C W C W C W C W C W C W C", "substrate_atoms": 72, "positions_from_the_learned_potential_A": [[-0.06, 1.59, 7.03], [-3.17, 3.44, 8.24], [-6.35, 2.92, 8.25], [-4.77, 3.18, 9.35], [-1.59, 3.18, 9.35], [-4.75, 1.59, 10.49], [-4.79, 4.77, 10.48], [-0.0, 1.59, 11.59], [-6.36, 4.77, 11.61], [-3.18, 3.18, 12.73], [-0.0, 3.18, 12.73], [-4.77, 3.18, 13.85], [-1.59, 3.18, 13.85], [-1.59, 4.77, 14.97], [-1.59, 1.59, 14.97], [-0.0, 1.59, 16.1], [-0.0, 4.77, 16.1], [-3.18, 3.18, 17.22], [0.0, 3.18, 17.22], [-4.77, 3.18, 18.35], [-1.59, 3.18, 18.35], [-4.77, 1.59, 19.47], [-4.77, 4.77, 19.47], [0.0, 1.59, 20.59], [0.0, 4.77, 20.59], [-3.18, 3.18, 21.7], [-6.35, 3.18, 21.7], [-4.77, 3.17, 22.85], [-1.59, 3.18, 22.82], [-1.6, 4.76, 23.92], [-1.59, 1.61, 23.95], [-0.0, 1.59, 25.09], [-6.36, 4.77, 25.03], [-0.1, 6.31, 26.17], [-6.26, 3.23, 26.18], [-1.54, 3.02, 27.06], [-3.24, 4.77, 7.03], [-6.35, 0.26, 8.24], [-3.17, 6.1, 8.25], [-1.59, 6.36, 9.35], [-4.77, 0.0, 9.35], [-1.57, 4.77, 10.49], [-1.61, 1.59, 10.48], [-3.18, 4.77, 11.59], [-3.18, 1.59, 11.61], [-0.0, 6.36, 12.73], [-3.18, 6.36, 12.73], [-1.59, 6.36, 13.85], [-4.77, 6.36, 13.85], [-4.77, 1.59, 14.97], [-4.77, 4.77, 14.97], [-3.18, 4.77, 16.1], [-3.18, 1.59, 16.1], [0.0, 0.0, 17.22], [-3.18, 0.0, 17.22], [-1.59, 0.0, 18.35], [-4.77, 0.0, 18.35], [-1.59, 4.77, 19.47], [-1.59, 1.59, 19.47], [-3.18, 4.77, 20.59], [-3.18, 1.59, 20.59], [-0.0, 0.0, 21.71], [-3.17, 0.0, 21.7], [-1.59, 0.01, 22.85], [-4.77, 6.36, 22.82], [-4.77, 1.56, 23.95], [-4.75, 4.78, 23.92], [-3.18, 4.77, 25.09], [-3.18, 1.59, 25.07], [-3.23, 3.17, 26.2], [-3.13, 6.36, 26.2], [-4.83, 0.14, 27.06], [-3.18, 1.59, 39.05], [-1.27, 2.22, 38.3], [-1.91, 0.95, 36.6], [-2.54, 2.86, 35.73], [-3.18, 1.58, 34.06], [-1.27, 2.22, 33.21], [-1.9, 0.95, 31.53], [-2.55, 2.86, 30.68], [-3.18, 1.59, 29.04], [-1.31, 2.26, 28.21], [-0.64, 0.31, 39.05], [-5.09, 0.95, 38.3], [-5.73, 6.04, 36.6], [-0.0, 1.59, 35.73], [-0.64, 0.31, 34.06], [-5.09, 0.95, 33.21], [-5.72, 6.04, 31.52], [-6.36, 1.58, 30.66], [-0.64, 0.31, 28.98], [-5.05, 0.91, 28.2], [-4.45, 5.4, 39.05], [-2.55, 6.04, 38.3], [-3.18, 4.77, 36.6], [-3.82, 0.32, 35.73], [-4.45, 5.4, 34.06], [-2.54, 6.04, 33.21], [-3.18, 4.77, 31.53], [-3.81, 0.3, 30.68], [-4.44, 5.39, 28.96], [-2.5, 6.09, 28.15], [-1.91, 4.13, 39.05], [-0.0, 4.77, 38.3], [-0.64, 3.49, 36.6], [-1.27, 5.4, 35.73], [-1.91, 4.13, 34.06], [-0.0, 4.76, 33.21], [-0.64, 3.49, 31.52], [-1.27, 5.4, 30.68], [-1.91, 4.14, 28.96], [-6.36, 4.76, 28.35], [-5.73, 2.86, 39.05], [-3.82, 3.49, 38.3], [-4.45, 2.22, 36.6], [-5.09, 4.13, 35.73], [-5.73, 2.86, 34.06], [-3.82, 3.49, 33.21], [-4.46, 2.22, 31.53], [-5.08, 4.13, 30.68], [-5.72, 2.86, 28.98], [-3.86, 3.44, 28.16]], "relaxed_positions_A": [[-0.06, 1.59, 7.03], [-3.17, 3.44, 8.24], [-6.35, 2.92, 8.25], [-4.77, 3.18, 9.35], [-1.59, 3.18, 9.35], [-4.75, 1.59, 10.49], [-4.79, 4.77, 10.48], [-0.0, 1.59, 11.59], [-6.36, 4.77, 11.61], [-3.18, 3.18, 12.73], [0.0, 3.18, 12.73], [-4.77, 3.18, 13.85], [-1.59, 3.18, 13.85], [-1.59, 4.77, 14.97], [-1.59, 1.59, 14.97], [0.0, 1.59, 16.1], [0.0, 4.77, 16.1], [-3.18, 3.18, 17.22], [0.0, 3.18, 17.22], [-4.77, 3.18, 18.35], [-1.59, 3.18, 18.35], [-4.77, 1.59, 19.47], [-4.77, 4.77, 19.47], [0.0, 1.59, 20.59], [0.0, 4.77, 20.59], [-3.19, 3.18, 21.71], [-6.35, 3.18, 21.72], [-4.77, 3.17, 22.85], [-1.6, 3.19, 22.82], [-1.61, 4.76, 23.95], [-1.6, 1.62, 23.96], [0.0, 1.59, 25.05], [-6.36, 4.77, 25.03], [-0.09, 6.32, 26.18], [-6.27, 3.21, 26.18], [-1.55, 2.98, 27.08], [-3.24, 4.77, 7.03], [-6.35, 0.26, 8.24], [-3.17, 6.1, 8.25], [-1.59, 6.36, 9.35], [-4.77, 0.0, 9.35], [-1.57, 4.77, 10.49], [-1.61, 1.59, 10.48], [-3.18, 4.77, 11.59], [-3.18, 1.59, 11.61], [0.0, 6.36, 12.73], [-3.18, 6.36, 12.73], [-1.59, 6.36, 13.85], [-4.77, 6.36, 13.85], [-4.77, 1.59, 14.97], [-4.77, 4.77, 14.97], [-3.18, 4.77, 16.1], [-3.18, 1.59, 16.1], [0.0, 0.0, 17.22], [-3.18, 0.0, 17.22], [-1.59, 0.0, 18.35], [-4.77, 0.0, 18.35], [-1.59, 4.77, 19.47], [-1.59, 1.59, 19.47], [-3.18, 4.77, 20.59], [-3.18, 1.59, 20.59], [-0.0, -0.0, 21.72], [-3.17, 0.0, 21.71], [-1.59, 0.0, 22.85], [-4.76, 6.35, 22.82], [-4.76, 1.56, 23.96], [-4.75, 4.78, 23.95], [-3.18, 4.77, 25.12], [-3.18, 1.59, 25.07], [-3.26, 3.17, 26.25], [-3.1, 6.37, 26.25], [-4.81, 0.2, 27.08], [-3.18, 1.59, 39.05], [-1.27, 2.22, 38.3], [-1.91, 0.95, 36.6], [-2.54, 2.86, 35.74], [-3.18, 1.59, 34.06], [-1.27, 2.22, 33.21], [-1.9, 0.95, 31.53], [-2.54, 2.86, 30.69], [-3.18, 1.59, 29.05], [-1.3, 2.27, 28.25], [-0.64, 0.32, 39.05], [-5.09, 0.95, 38.3], [-5.72, 6.04, 36.6], [0.0, 1.59, 35.74], [-0.64, 0.31, 34.06], [-5.09, 0.95, 33.21], [-5.73, 6.04, 31.53], [-6.36, 1.59, 30.66], [-0.64, 0.29, 28.99], [-5.06, 0.9, 28.26], [-4.45, 5.4, 39.05], [-2.54, 6.04, 38.3], [-3.18, 4.77, 36.6], [-3.81, 0.32, 35.74], [-4.45, 5.4, 34.06], [-2.54, 6.04, 33.21], [-3.18, 4.77, 31.54], [-3.82, 0.31, 30.69], [-4.44, 5.4, 29.0], [-2.52, 6.1, 28.19], [-1.91, 4.13, 39.05], [0.0, 4.77, 38.3], [-0.64, 3.5, 36.6], [-1.27, 5.41, 35.74], [-1.91, 4.13, 34.06], [0.0, 4.77, 33.21], [-0.63, 3.49, 31.53], [-1.28, 5.4, 30.68], [-1.91, 4.13, 29.0], [-6.36, 4.77, 28.34], [-5.72, 2.86, 39.05], [-3.82, 3.5, 38.3], [-4.45, 2.22, 36.6], [-5.09, 4.13, 35.74], [-5.72, 2.86, 34.06], [-3.81, 3.49, 33.21], [-4.45, 2.22, 31.53], [-5.08, 4.13, 30.68], [-5.72, 2.88, 28.99], [-3.84, 3.44, 28.19]], "largest_force_eV_per_A": 0.051}, "notes_on_the_results": {"warnings": ["Alone, the slab of GaN has states deep in its gap, as a face that isn't fully reconstructed does. Its bare levels, the dipole and the work may therefore be far from a real surface's."]}, "run_times": ["structure search with the learned potential PET-MAD and D3 (122 atoms): 186 s on 16 vCPUs (Intel Xeon).", "r²SCAN+rVV10 potentials and edges of a bulk crystal in our DFT code (2 atoms): 6 s on 16 vCPUs (AMD EPYC).", "HSE06 band edges of a bulk crystal in our DFT code (2 atoms): 4 s on 16 vCPUs (AMD EPYC).", "r²SCAN+rVV10 relaxation of a slab in our DFT code, 3 runs (50 to 122 atoms): 69 to 371 s each on 16 vCPUs (AMD EPYC).", "r²SCAN+rVV10 single point of a slab in our DFT code, 3 runs (50 to 122 atoms): 74 to 363 s each on 16 vCPUs (AMD EPYC, Intel Xeon)."]}